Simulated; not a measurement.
{"title": "Ordered monolayers of R–SH (R = octyl) on bare ZrN(100)", "method": "Plane-wave PAW DFT in VASP 6.6.1, at 0 K with no vibrations. rev-vdW-DF2 relaxed the structures, and r²SCAN+rVV10, optB88-vdW and BEEF-vdW are single points on those. The three vdW-DFs use VASP's recommended PAW datasets at 500 eV, and r²SCAN+rVV10 harder ones at 600 eV. The single points have real-space projectors, a dipole correction and on a metal a finer mesh of k-points than the relaxations. Smearing is Gaussian, of 0.15 eV on a metal and otherwise 0.03, and energies are extrapolated to none. At each density, rigid molecules with extended chains were packed from random starts, the learned potential PET-MAD-S with D3 relaxed and varied the best of those, and DFT relaxed the lowest few. The free molecule is the lowest of up to four conformers, with its chain extended.", "known_errors": "This kind of calculation missed our marks against measured monolayers, each of which was compared at its measured density, or else at the one with the lowest energy per molecule. For 33 layers the change of work function was off by 0.5 to 0.6 eV (69 to 87%, by the functional), mostly too negative, which is about as poor as guessing one value. Only 8 of those were measured from a clean face, and there rev-vdW-DF2 was off by 0.4 eV (56%). The tilts of 22 were off by 23° (109%), mostly too large. The thicknesses of 13 were off by 18%, and the densities of 18 by 19%, both mostly too small. The energies are unchecked. A second, harder search of 55 random layers found a packing over 0.1 eV lower for 3 of them, by up to 0.3 eV (16%). It moved their changes of work function, which depend strongly on the packing, by about 0.14 eV (12%) on average, and by up to 1.6 eV. Finer k-points moved 16 layers' energies by at most 0.02 eV (0.3% on average). The layer is a perfect crystal with at most three molecules in its cell, on a flat face. So small a cell can space the heads unevenly, which overstates a layer's crowding. A real layer has disordered chains, domains and pinholes, and may rebuild the face, as thiolates do on Cu, Ag and Au by binding adatoms. The search started from the stated form of the head, with acidic protons free to move, so another form may be lower. No barrier to forming the layer, or to its falling apart, was calculated. The energies leave out the entropy that a gas loses on binding, and any solvent, so they don't by themselves say which density forms. ", "face": {"name": "bare ZrN(100)", "made": "The slab was cut from the bulk crystal, with 4 atomic layers. The lowest 2 are held at the bulk's places. It keeps the lattice constants of r²SCAN+rVV10, and was relaxed again in each layer's own cell.", "known_error": "This slab is thin: with four more planes, one layer's change of work function went from 0.13 to 0.28 eV, and the energy moved by at most 0.05 eV (4%)."}, "molecule": {"formula": "C₈H₁₈S", "smiles": "SCCCCCCCC", "R": "octyl"}, "equation": "R–SH → RS* + ½ H₂", "notation": "* marks what is on the face, and a negative energy is downhill from the clean face and the gas. A tilt is from the face's normal, and the thickness runs from the clean face's highest atom to each molecule's highest, both other than H, and is averaged over the cell's molecules. The change of work function is that of the vacuum level over the face, against that under the slab.", "layers": [{"molecules_per_nm²": 4.77, "area_per_molecule_Å²": 21.0, "molecules_in_the_cell": 1, "k_points": "9×9", "energy_of_the_equation_per_molecule_eV": {"rev-vdW-DF2": -2.46, "r²SCAN+rVV10": -2.65, "optB88-vdW": -2.82, "BEEF-vdW": -2.13}, "energy_per_area_in_rev-vdW-DF2_eV_per_nm²": -11.8, "change_of_work_function_eV": {"rev-vdW-DF2": 0.88, "r²SCAN+rVV10": 1.06, "optB88-vdW": 0.94, "BEEF-vdW": 0.99}, "work_function_of_the_clean_slab_eV": {"rev-vdW-DF2": 2.73, "r²SCAN+rVV10": 2.28, "optB88-vdW": 2.71, "BEEF-vdW": 2.71}, "tilt_of_each_tail_degrees": [29], "thickness_Å": 11.1, "gauche_bonds_within_the_cell's_tails": 0, "each_molecule's_bonds_to_the_face_Å": ["S–Zr 2.72, S–Zr 2.74"], "packings_relaxed_with_the_potential": 50, "DFT's_other_packings_above_it_eV_per_molecule": [0.0]}, {"molecules_per_nm²": 3.82, "area_per_molecule_Å²": 26.2, "molecules_in_the_cell": 2, "k_points": "4×9", "energy_of_the_equation_per_molecule_eV": {"rev-vdW-DF2": -2.5, "r²SCAN+rVV10": -2.73, "optB88-vdW": -2.87, "BEEF-vdW": -2.12}, "energy_per_area_in_rev-vdW-DF2_eV_per_nm²": -9.6, "change_of_work_function_eV": {"rev-vdW-DF2": 0.93, "r²SCAN+rVV10": 1.1, "optB88-vdW": 0.99, "BEEF-vdW": 1.01}, "work_function_of_the_clean_slab_eV": {"rev-vdW-DF2": 2.73, "r²SCAN+rVV10": 2.29, "optB88-vdW": 2.7, "BEEF-vdW": 2.7}, "tilt_of_each_tail_degrees": [49, 50], "thickness_Å": 8.9, "gauche_bonds_within_the_cell's_tails": 0, "each_molecule's_bonds_to_the_face_Å": ["S–Zr 2.74, S–Zr 2.74", "S–Zr 2.71, S–Zr 2.78"], "packings_relaxed_with_the_potential": 80, "DFT's_other_packings_above_it_eV_per_molecule": [0.05, 0.13]}, {"molecules_per_nm²": 3.18, "area_per_molecule_Å²": 31.4, "molecules_in_the_cell": 1, "k_points": "6×10", "energy_of_the_equation_per_molecule_eV": {"rev-vdW-DF2": -2.46, "r²SCAN+rVV10": -2.68, "optB88-vdW": -2.82, "BEEF-vdW": -2.13}, "energy_per_area_in_rev-vdW-DF2_eV_per_nm²": -7.8, "change_of_work_function_eV": {"rev-vdW-DF2": 0.85, "r²SCAN+rVV10": 1.01, "optB88-vdW": 0.9, "BEEF-vdW": 0.92}, "work_function_of_the_clean_slab_eV": {"rev-vdW-DF2": 2.73, "r²SCAN+rVV10": 2.28, "optB88-vdW": 2.7, "BEEF-vdW": 2.7}, "tilt_of_each_tail_degrees": [56], "thickness_Å": 8.0, "gauche_bonds_within_the_cell's_tails": 0, "each_molecule's_bonds_to_the_face_Å": ["S–Zr 2.73, S–Zr 2.78"], "packings_relaxed_with_the_potential": 60, "DFT's_other_packings_above_it_eV_per_molecule": [0.05, 0.12]}], "between_the_densities": {"molecules_per_nm²_with_the_lowest_energy_per_molecule": {"rev-vdW-DF2": 3.82, "r²SCAN+rVV10": 3.82, "optB88-vdW": 3.82, "BEEF-vdW": 4.77}, "one_density_is_within_0.05_eV_of_the_lowest_in_every_method": true, "energy_of_each_added_molecule_eV": {"from 3.18 to 3.82 per nm²": {"rev-vdW-DF2": -2.7, "r²SCAN+rVV10": -3.0, "optB88-vdW": -3.1, "BEEF-vdW": -2.1}, "from 3.82 to 4.77 per nm²": {"rev-vdW-DF2": -2.3, "r²SCAN+rVV10": -2.4, "optB88-vdW": -2.6, "BEEF-vdW": -2.2}}, "note": "An added molecule's energy is a small difference between two layers, which magnifies their errors several times."}, "structure_of_one_layer": {"molecules_per_nm²": 4.77, "cell_Å": [[4.488, 0.898, 0.0], [-0.898, 4.488, 0.0], [0.0, 0.0, 36.0]], "atoms_Å": ["Zr -0.45 2.24 1.00 held", "N 1.80 2.69 1.00 held", "Zr 1.80 2.69 3.29 held", "N -0.45 2.24 3.29 held", "Zr -0.45 2.24 5.58", "N 1.79 2.70 5.66", "Zr 1.78 2.70 7.92", "N 2.29 0.53 7.81", "Zr 2.24 0.45 1.00 held", "N 0.00 0.00 1.00 held", "Zr 0.00 0.00 3.29 held", "N 2.24 0.45 3.29 held", "Zr 2.25 0.46 5.58", "N 0.01 -0.01 5.66", "Zr 0.01 -0.01 7.92", "N -0.50 2.17 7.79", "S 1.22 -1.13 10.12", "C 2.05 0.10 11.20", "C 1.16 0.48 12.38", "C 1.85 1.42 13.37", "C 0.97 1.75 14.57", "C 1.65 2.66 15.60", "C 0.77 2.96 16.81", "C 1.46 3.82 17.87", "C 0.58 4.10 19.09", "H 2.30 0.99 10.60", "H 3.00 -0.34 11.54", "H 0.85 -0.44 12.91", "H 0.24 0.95 12.00", "H 2.14 2.36 12.85", "H 2.79 0.96 13.72", "H 0.66 0.81 15.07", "H 0.03 2.23 14.22", "H 2.59 2.19 15.93", "H 1.94 3.61 15.11", "H -0.16 3.45 16.48", "H 0.46 2.00 17.28", "H 1.76 4.78 17.41", "H 2.40 3.33 18.19", "H 0.30 3.15 19.59", "H 1.10 4.73 19.83", "H -0.35 4.61 18.80"]}, "run_times": ["rev-vdW-DF2 relaxation of a molecule in VASP, with the learned potential PET-MAD-S choosing the steps, 2 runs (27 atoms): 268 to 273 s each on 32 vCPUs (AMD EPYC).", "single points of a molecule in VASP, in rev-vdW-DF2, optB88-vdW, BEEF-vdW (27 atoms): 271 s on 32 vCPUs (AMD EPYC).", "single points of a molecule in VASP, in r²SCAN+rVV10 (27 atoms): 659 s on 32 vCPUs (AMD EPYC).", "rev-vdW-DF2 relaxation of a molecule in VASP, with the learned potential PET-MAD-S choosing the steps (2 atoms): 160 s on 8 vCPUs (AMD EPYC).", "single points of a molecule in VASP, in rev-vdW-DF2, optB88-vdW, BEEF-vdW (2 atoms): 206 s on 8 vCPUs (AMD EPYC).", "single points of a molecule in VASP, in r²SCAN+rVV10 (2 atoms): 183 s on 8 vCPUs (AMD EPYC).", "search over packings with the learned potential PET-MAD-S and D3, 2 runs (42 to 50 atoms): 138 to 181 s each on 16 vCPUs (Intel Xeon).", "rev-vdW-DF2 relaxation in VASP, with the learned potential PET-MAD-S choosing the steps, 12 runs (16 to 50 atoms): 381 to 9,407 s each on 16 vCPUs (AMD EPYC, Intel Xeon).", "single points in VASP, in rev-vdW-DF2, optB88-vdW, BEEF-vdW, 6 runs (16 to 50 atoms): 903 to 2,174 s each on 16 vCPUs (AMD EPYC).", "single points in VASP, in r²SCAN+rVV10, 6 runs (16 to 92 atoms): 1,275 to 3,516 s each on 32 vCPUs (AMD EPYC, Intel Xeon).", "single points in VASP, in rev-vdW-DF2, with spin, 2 runs (42 to 50 atoms): 714 to 1,030 s each on 16 vCPUs (AMD EPYC).", "search over packings with the learned potential PET-MAD-S and D3 (92 atoms): 469 s on 32 vCPUs (AMD EPYC).", "rev-vdW-DF2 relaxation in VASP, with the learned potential PET-MAD-S choosing the steps, 3 runs (92 atoms): 1,013 to 1,823 s each on 32 vCPUs (AMD EPYC, Intel Xeon).", "single points in VASP, in rev-vdW-DF2, optB88-vdW, BEEF-vdW, 2 runs (92 atoms): 2,372 to 2,642 s each on 32 vCPUs (AMD EPYC, Intel Xeon).", "single points in VASP, in rev-vdW-DF2, with spin (92 atoms): 736 s on 32 vCPUs (AMD EPYC)."]}